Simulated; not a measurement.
{"material": "amorphous Ge₁₈Sb₉Se₇₃", "family": "chalcogenide glasses", "design": {"Ge": 18, "As": 0, "Sb": 9, "Si": 0, "Ga": 0, "chalcogens": {"Se": 100}}, "nominal_atomic_percent": {"Ge": 18, "Sb": 9, "Se": 73.0}, "method": "One small cell of this glass, which a learned potential quenched from the melt. r²SCAN-D3 in the DFT code relaxed the atoms without spin, in a cell whose volume the potential had set, and HSE06 was run on the result. A gap lies between a cell's highest filled and lowest empty levels at Γ. The gap without tail states leaves about four orbitals per hundred atoms out of each band. The formation energy is from the elements' crystals, with no correction. The quench is many orders of magnitude faster than any real melt's, and the glass has no hydrogen or pores, so a deposited film may be denser or lighter. This composition may crystallise or unmix when it is really melted. In tests r²SCAN-D3 lowered the potential's resting cells by 20 to 75 meV/atom, so the potential's structures are approximate.", "check_against_measurements": "None of these values has been checked against measurements.", "atoms_in_the_cell": {"Ge": 15, "Sb": 6, "Se": 58}, "shows_crystalline_order": false, "formation_energy_ev_per_atom": -0.143, "relaxation": {"converged": true, "steps": 27, "energy_change_ev": -1.961, "largest_force_left_ev_per_angstrom": 0.06}, "structure_from_the_learned_potential": {"cubic_cell_side_angstrom": 13.591, "positions_angstrom": {"Ge": [[0.968, 4.046, 11.874], [10.229, 9.378, 6.628], [8.133, 9.829, 3.7], [11.602, 10.572, 3.589], [8.019, 6.687, 11.372], [13.231, 4.29, 1.05], [13.357, 3.766, 4.461], [6.873, 10.783, 6.722], [10.56, 8.872, 10.212], [1.6, 1.863, 6.896], [2.048, 6.316, 9.279], [8.482, 3.645, 12.963], [3.966, 9.455, 7.98], [7.171, 2.664, 5.809], [2.576, 1.165, 10.354]], "Sb": [[11.901, 11.09, 0.348], [3.681, 12.834, 13.48], [4.641, 0.99, 4.377], [0.166, 9.804, 10.686], [9.03, 0.356, 13.525], [10.652, 3.61, 6.781]], "Se": [[9.825, 5.533, 12.38], [5.714, 12.559, 7.803], [0.764, 7.827, 7.92], [9.013, 8.102, 5.058], [7.564, 8.761, 1.637], [5.465, 10.919, 0.076], [2.504, 8.361, 6.429], [11.69, 2.172, 4.891], [2.963, 2.785, 12.081], [6.11, 10.777, 4.483], [9.099, 11.333, 7.366], [8.647, 4.466, 5.357], [2.837, 6.343, 3.129], [3.709, 9.412, 10.385], [6.156, 4.226, 13.145], [13.227, 1.023, 8.0], [12.999, 12.129, 2.492], [6.197, 8.728, 7.657], [8.451, 9.03, 11.27], [1.03, 5.818, 13.455], [12.223, 7.896, 11.601], [1.872, 0.58, 4.961], [11.465, 13.54, 12.826], [4.266, 2.194, 2.076], [5.574, 0.909, 0.627], [6.177, 5.517, 2.958], [11.549, 8.832, 2.014], [0.299, 0.468, 10.204], [10.367, 7.605, 8.212], [5.375, 4.793, 9.639], [12.372, 9.957, 5.742], [9.514, 11.743, 3.535], [11.343, 5.319, 2.053], [2.736, 7.398, 11.276], [1.509, 8.278, 2.954], [0.702, 10.864, 12.999], [0.49, 4.56, 9.625], [11.577, 10.994, 9.854], [12.406, 5.93, 4.072], [9.692, 1.398, 7.808], [3.058, 9.973, 2.577], [0.934, 3.014, 2.549], [4.906, 3.296, 5.536], [9.283, 2.549, 1.32], [3.956, 9.204, 0.54], [4.848, 7.076, 4.113], [12.673, 2.926, 12.787], [1.25, 4.153, 6.249], [8.578, 1.85, 11.428], [6.116, 6.531, 12.781], [3.487, 1.94, 8.327], [4.01, 5.768, 8.008], [8.162, 6.571, 2.313], [3.945, 12.895, 10.921], [7.506, 5.711, 9.236], [7.408, 0.847, 4.359], [3.567, 11.723, 7.35], [7.471, 2.059, 8.109]]}}, "structure_relaxed_by_dft": {"cubic_cell_side_angstrom": 13.591, "positions_angstrom": {"Ge": [[0.982, 3.903, 11.972], [10.072, 9.48, 6.404], [8.11, 9.726, 3.418], [11.656, 10.595, 3.312], [7.799, 6.868, 11.096], [13.39, 4.38, 1.296], [13.479, 3.49, 4.643], [6.698, 10.897, 6.481], [10.406, 9.18, 10.109], [1.676, 1.568, 6.881], [1.983, 6.303, 9.239], [8.407, 3.886, 12.944], [3.827, 9.587, 8.078], [7.316, 2.502, 5.959], [2.549, 0.834, 10.415]], "Sb": [[12.021, 10.938, 0.108], [3.769, 12.901, 0.051], [5.113, 0.672, 4.302], [0.02, 10.098, 10.35], [9.493, 0.899, 0.535], [10.789, 3.535, 6.949]], "Se": [[9.634, 5.779, 12.201], [5.515, 12.758, 7.407], [0.547, 7.557, 7.785], [8.895, 8.071, 4.927], [7.853, 8.603, 1.349], [5.368, 10.888, 0.514], [2.208, 8.694, 6.566], [11.771, 1.952, 5.108], [2.701, 2.349, 12.297], [6.104, 10.745, 4.168], [8.931, 11.435, 7.076], [8.691, 4.432, 5.756], [2.758, 6.025, 4.102], [3.47, 9.517, 10.453], [6.075, 4.252, 12.578], [13.253, 0.846, 8.005], [12.912, 12.312, 2.217], [6.03, 8.885, 7.568], [8.232, 9.214, 11.046], [1.305, 5.665, 13.523], [12.078, 8.252, 11.502], [2.096, 0.455, 4.934], [12.176, 1.11, 0.52], [4.788, 2.153, 2.16], [5.798, 0.861, 0.488], [5.661, 5.752, 2.422], [11.975, 8.877, 1.722], [0.356, 13.54, 10.108], [10.48, 7.864, 8.113], [5.406, 4.702, 9.239], [12.237, 10.096, 5.563], [9.518, 11.588, 3.139], [11.547, 5.325, 2.42], [2.321, 7.537, 11.234], [1.422, 7.809, 2.904], [0.779, 11.017, 12.669], [0.528, 4.445, 9.727], [11.299, 11.333, 9.805], [12.7, 5.748, 4.421], [9.834, 1.35, 8.03], [2.853, 9.534, 2.665], [1.045, 2.9, 2.65], [5.014, 2.934, 5.613], [8.841, 3.167, 1.574], [3.893, 9.102, 0.522], [4.831, 6.885, 4.38], [12.33, 3.236, 12.978], [1.367, 3.89, 6.407], [8.993, 1.888, 11.787], [5.932, 6.6, 12.503], [3.456, 1.776, 8.474], [3.893, 5.877, 7.869], [7.843, 6.413, 2.257], [4.149, 12.819, 11.071], [7.446, 5.791, 8.969], [7.847, 0.793, 4.485], [3.42, 11.709, 7.109], [7.558, 1.832, 8.248]]}}, "run_times": ["a learned potential's quench at 0.5 K/ps in LAMMPS, 4 melts to a run, 4 runs (400 atoms): 6,714 to 7,541 s each on 4 vCPUs (AMD EPYC).", "a learned potential's quench of 6 small cells in LAMMPS (81 atoms): 173 s on 4 vCPUs (Intel Xeon).", "r²SCAN-D3 relaxation, 6 runs (79 to 81 atoms): 174 to 942 s each on 16 vCPUs (AMD EPYC, Intel Xeon).", "r²SCAN-D3 single point, 6 runs (79 to 81 atoms): 16 to 29 s each on 16 vCPUs (AMD EPYC, Intel Xeon).", "HSE06 single point, 6 runs (79 to 81 atoms): 31 to 87 s each on 16 vCPUs (AMD EPYC, Intel Xeon)."]}